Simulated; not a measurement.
{"formula": "Y3CTe", "space_group": "Cmcm", "property": "magnetic ground state among collinear orders", "method": {"name": "r²SCAN", "program": "dft", "known_error": "On metals with no moment on V to Ni or in an f shell in our tests, it told rightly whether a magnet has a net moment or is an antiferromagnet in 4 of 7, gave moments to 7 of 18 that have no magnetic order, and made weak magnets' moments several times too large. Its competing phases and elements may have used any of our builds. Put on one zero, their energies agreed within 0.13 meV per atom in nine of ten, but about one magnetic run in fifty ended in another state."}, "notes": ["The moments are spins alone, and a site's is that within a sphere whose radius is about 0.4 of its atom's shortest bond.", "A label such as Y1 counts that element's sites, in the structure's order."], "caution": "Some of these results are doubtful; see the notes after them.", "structure": {"cell": {"a": 3.848, "b": 12.636, "c": 9.647}, "sites": [["Y", "4c", 0, 0.052, 0.25], ["Y", "8f", 0, 0.3775, 0.0471], ["C", "4a", 0, 0, 0], ["Te", "4c", 0, 0.7469, 0.25]], "relaxed_in": "r²SCAN", "starting_structure": "a guess, made by putting other elements into another crystal's structure, and relaxing or resizing it with learned potentials"}, "values": {"magnetic_order": "antiferromagnetic", "kind_of_order_is_decided_in_this_method": true, "net_moment_μB_per_formula_unit": 0.0, "site_moments_μB": {"Y1": [0.05, -0.05], "Y2": [0.05, -0.05], "C": [0.02, -0.02], "Te": [0.01, -0.01]}, "list_of_orders": [{"order": "the ground state's order (spins opposed in none of the Y2–Y2 pairs at 3.22 Å, none at 3.85 Å, all at 3.88 Å, none at 3.91 Å, all of the Y1–Y2 pairs at 5.98 Å, all of the Y2–Y2 pairs at 6.12 Å and all of the Y1–Y1 pairs at 6.62 Å)", "energy_meV_per_magnetic_atom": -3.9}, {"order": "spins opposed in all of the Y2–Y2 pairs at 3.22 Å, none at 3.85 Å, all at 3.88 Å, none at 3.91 Å, none of the Y1–Y2 pairs at 5.98 Å, all of the Y2–Y2 pairs at 6.12 Å and none of the Y1–Y1 pairs at 6.62 Å", "energy_meV_per_magnetic_atom": -2.3}, {"order": "spins opposed in half of the Y2–Y2 pairs at 3.22 Å, none at 3.85 Å, half at 3.88 Å, none at 3.91 Å, none of the Y1–Y2 pairs at 5.98 Å, half of the Y2–Y2 pairs at 6.12 Å and none of the Y1–Y1 pairs at 6.62 Å", "energy_meV_per_magnetic_atom": -1.1}, {"order": "parallel spins", "energy_meV_per_magnetic_atom": 0}]}, "ground_state": {"method": "r²SCAN", "program": "dft", "energy_above_hull_meV_per_atom": 0}, "notes_on_the_results": {"notes": ["By their coarse meshes of k-points, the list's energies can be several meV off.", "Spins are parallel out to 3.56 Å, and opposed in half of the Y2–Y2 pairs at 3.86 Å and in none at 3.92 Å. The pairs that Te bridges at over 140° are Y–Te–Y at 5.96 to 6.60 Å (141 to 142°), all opposed. Each spin is spread over several atoms or lies between them. The spin density's absolute value adds up to 0.76 μB per formula unit, and the moments within atomic spheres, without their signs, to 0.18. The state that counts as parallel spins has a net moment of 0.55 μB per formula unit. DFT often gives a metal weak moments that the real one lacks, so this one's may not be real.", "This is the lowest state found from 18 collinear starts. The list's distances and energies, per Y, are from rougher runs with fewer k-points, on the structure relaxed from parallel spins. With the two compared states relaxed and with the full k-points, this state lies 3.8 meV per Y below parallel spins. Most of the moment lies outside the spheres of the atoms that count as magnetic, so these energies aren't couplings between those atoms' spins. The list leaves out the starts that lost their opposed spins, or that were compared only on other k-points, and some higher states.", "Its bands and formation energy have no values with spin–orbit coupling, since the run with it ended with other moments than the run without, which may or may not be the coupling's doing."]}}